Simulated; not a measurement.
{"material": "I4/mmm SrGa₄(112) on P-3m1 HfSe₂(0001)", "family": "metals on semiconductors and insulators", "design": {"substrate": "HfSe2", "film": "SrGa4", "fit": 1}, "method": "One abrupt interface between two stoichiometric slabs in vacuum, at 0 K, with the film strained to the substrate. Each crystal was relaxed beforehand in r²SCAN+rVV10 in VASP. The learned potential PET-MAD ranked its faces and endings, and with D3 chose the arrangement, and but for a ferromagnet set the film's thinning and inner displacements and each slab's far face, which DFT holds as they are. r²SCAN+rVV10 in our DFT code (PAW, 480 eV, dipole correction) relaxed up to 6 Å on each side of the interface, and the same atoms of each slab alone, for up to three pairs of endings. The values are those of the pair with the highest work of separation less what its two cuts cost in the potential. Band edges are those of the unstrained bulk crystals in HSE06, plus any spin–orbit shift from r²SCAN in VASP, lined up by the atoms' potentials in each slab's middle, and followed to the interface along any field there.", "check_against_measurements": {"summary": "The barriers were compared with published measurements on 249 pairs, whatever face was measured and with a pair's two barriers related by its measured gap, and were 0.45 eV off for electrons and 0.53 for holes (root mean square), with the largest misses on wide gaps. Their differences between two substrates under one metal beat predicting none, though for electrons only narrowly without the gaps of over 5 eV, but those between two metals on one substrate didn't: they were 0.44 eV off against 0.38, though 70% of those measured at 0.2 eV or more had the right sign. The works were compared with those of 62 pairs, mostly from liquid drops on ceramics or glass and then raised by 28% (the median by which the solid metals' calculated surface energies exceed their liquids' measured surface tensions), and were 0.76 J/m² too high on average, most of all on nitrides, SiC and diamond, and their differences were worse than predicting none (1.04 against 0.54 J/m²). The dipole is unchecked. Where two metals' barriers were calculated to differ by 0.65 eV or more, the measured difference was typically a third of that, so a ranking of metals is the calculation's, and may not hold in real contacts. The 25 electron barriers that were calculated at 0.6 eV or less, with 1.5 eV or more for holes, were 0.5 eV too low on average. About a fifth of the library was added after this comparison: most of its magnets, ordered alloys and semimetals, every crystal of over 24 atoms, and those with Pr, Nd or a noble gas. Eleven electron barriers with those metals, seven of them Cr's, were then 0.77 eV off, or 0.43 without Cr on BN, which was 2.2 eV too low. Three more were stopped unfinished.", "properties": {"electron barrier": {"bar": "missed, with an error in a change of substrate of 0.63 eV, against a bar of 0.40 and 1.31 for predicting no change", "least_change_taken_as_resolved": "0.65 eV"}, "hole barrier": {"bar": "missed, with an error in a change of substrate of 0.80 eV, against a bar of 0.40 and 1.71 for predicting no change", "least_change_taken_as_resolved": "0.8 eV"}}, "failed": {"a barrier's change between two metals on one substrate": "an error of 0.44 eV, against a bar of 0.40 and 0.38 for predicting no change", "work of separation": "an error in a change of 1.04 J/m², against a bar of 0.45 and 0.54 for predicting no change"}}, "known_limit": "Against measurements of liquid metals on crystals with a gap, this method's works of separation did worse than predicting no change. They are those of ideal, clean faces, and can be many times the measured ones, above all on diamond, SiC and nitrides.", "warnings": ["Nothing tests whether the two crystals would react, or whether this interface could be grown. Other faces, endings or oxygen contents can give very different values."], "caution": "Some of these results are doubtful; see the notes after them.", "substrate": {"formula": "HfSe2", "space_group": "P-3m1", "lattice_lengths_A": [3.755, 3.755, 6.19], "face": "(0001)", "cells_in_the_ending": 1, "outer_planes_before_relaxing": "Se, Hf at 1.6 Å", "hse06_gap_eV": 1.0, "spin_orbit_coupling_included": true, "bare_ionisation_energy_eV": 5.87, "bare_electron_affinity_eV": 4.87}, "film": {"formula": "SrGa4", "space_group": "I4/mmm", "lattice_lengths_A": [4.405, 4.405, 10.643], "face": "(112)", "cells_in_the_ending": 1, "outer_planes_before_relaxing": "Ga, SrGa₂ at 0.6 Å, Ga at 1.3 Å, Ga at 2.7 Å", "bare_work_function_eV": 3.83}, "fit": "3 cells of SrGa₄(112) on 10 of HfSe₂(0001), with [1-10] along [1-100], in 122.1 Å² and 195 atoms; the film is strained by +4.4% and +1.5% in the plane and −1.4% along its normal", "values": {"electron_barrier_eV": 0.18, "hole_barrier_eV": 0.82, "work_of_separation_J_per_m2": 0.58, "shortest_distance_across_A": 2.61, "interface_dipole_eV": -1.22}, "standard_errors": {"electron_barrier_eV": 0.2, "hole_barrier_eV": 0.2}, "definitions": {"electron_barrier_eV": "The substrate's conduction edge less the Fermi level.", "hole_barrier_eV": "The Fermi level less the substrate's valence edge.", "work_of_separation_J_per_m2": "The energy to part the interface into two relaxed slabs, with the film still strained.", "shortest_distance_across_A": "The shortest distance between an atom of the substrate and one of the film.", "interface_dipole_eV": "How far joining raises the film's levels against the substrate's, from where a common vacuum level puts them.", "standard_errors": "Rough allowances for tied endings, a field in a slab or charge in r²SCAN's bands. They aren't statistical, and leave out the method's own error."}, "search": ["the learned potential PET-MAD, with D3's dispersion, relaxed 32 placings, and has a work of separation of 0.64 J/m² for this one", "HfSe₂ ends, before relaxing and in one cell of its face, in Se, Hf at 1.6 Å", "SrGa₄ ends, before relaxing and in one cell of its face, in Ga, SrGa₂ at 0.6 Å, Ga at 1.3 Å, Ga at 2.7 Å"], "other_endings": [], "bonding": "shortest distance across 2.61 Å (Ga–Se, the film's atom first); contacts within 1.17 times their covalent radii and 0.7 Å of both atoms' shortest: Ga–Se 2.5 per nm² at 2.61–2.81 Å, Sr–Se 3.3 per nm² at 3.08–3.26 Å", "structure": {"cell_A": [[0.0, 6.503, 0.0], [-18.774, 0.0, 0.0], [0.0, 0.0, 50.4]], "symbols": "Se Hf Se Se Hf Se Se Hf Se Se Hf Se Se Hf Se Se Hf Se Se Hf Se Se Hf Se Se Hf Se Se Hf Se Se Hf Se Se Hf Se Se Hf Se Se Hf Se Se Hf Se Se Hf Se Se Hf Se Se Hf Se Se Hf Se Se Hf Se Se Hf Se Se Hf Se Se Hf Se Se Hf Se Se Hf Se Se Hf Se Se Hf Se Se Hf Se Se Hf Se Se Hf Se Se Hf Se Se Hf Se Se Hf Se Se Hf Se Se Hf Se Se Hf Se Se Hf Se Se Hf Se Se Hf Se Se Hf Se Ga Sr Ga Ga Ga Ga Sr Ga Ga Ga Ga Sr Ga Ga Ga Ga Sr Ga Ga Ga Ga Sr Ga Ga Ga Ga Sr Ga Ga Ga Ga Sr Ga Ga Ga Ga Sr Ga Ga Ga Ga Sr Ga Ga Ga Ga Sr Ga Ga Ga Ga Sr Ga Ga Ga Ga Sr Ga Ga Ga Ga Sr Ga Ga Ga Ga Sr Ga Ga Ga Ga Sr Ga Ga Ga", "substrate_atoms": 120, "positions_from_the_learned_potential_A": [[-13.14, 1.08, 7.26], [-15.02, 6.5, 8.81], [-15.02, 2.17, 10.36], [-13.14, 1.08, 13.47], [-15.02, -0.0, 15.02], [-15.02, 2.17, 16.58], [-13.14, 1.08, 19.66], [-15.02, -0.0, 21.21], [-15.02, 2.17, 22.77], [-13.11, 1.06, 25.83], [-15.05, 0.02, 27.35], [-15.03, 2.17, 28.93], [-15.02, 4.33, 7.26], [-16.9, 3.25, 8.81], [-16.9, 5.42, 10.36], [-15.02, 4.34, 13.47], [-16.9, 3.25, 15.02], [-16.9, 5.42, 16.58], [-15.02, 4.34, 19.66], [-16.9, 3.25, 21.21], [-16.9, 5.42, 22.77], [-15.0, 4.35, 25.8], [-16.86, 3.27, 27.34], [-16.89, 5.41, 28.94], [-9.39, 1.08, 7.26], [-11.27, 6.5, 8.81], [-11.27, 2.17, 10.36], [-9.39, 1.08, 13.47], [-11.26, -0.0, 15.02], [-11.26, 2.17, 16.58], [-9.39, 1.08, 19.66], [-11.26, -0.0, 21.21], [-11.26, 2.17, 22.77], [-9.37, 1.11, 25.88], [-11.24, 0.01, 27.38], [-11.31, 2.17, 29.0], [-11.27, 4.33, 7.26], [-13.15, 3.25, 8.81], [-13.14, 5.42, 10.36], [-11.26, 4.34, 13.47], [-13.14, 3.25, 15.02], [-13.14, 5.42, 16.58], [-11.26, 4.34, 19.66], [-13.14, 3.25, 21.21], [-13.14, 5.42, 22.77], [-11.22, 4.33, 25.89], [-13.17, 3.22, 27.34], [-13.14, 5.41, 28.94], [-5.63, 1.08, 7.26], [-7.51, 6.5, 8.81], [-7.51, 2.17, 10.36], [-5.63, 1.08, 13.47], [-7.51, -0.0, 15.02], [-7.51, 2.17, 16.58], [-5.63, 1.08, 19.66], [-7.51, -0.0, 21.21], [-7.51, 2.17, 22.77], [-5.65, 1.08, 25.8], [-7.49, 6.5, 27.38], [-7.43, 2.16, 29.03], [-7.51, 4.33, 7.26], [-9.39, 3.25, 8.81], [-9.39, 5.42, 10.36], [-7.51, 4.34, 13.47], [-9.39, 3.25, 15.02], [-9.39, 5.42, 16.58], [-7.51, 4.34, 19.66], [-9.39, 3.25, 21.21], [-9.39, 5.42, 22.77], [-7.52, 4.33, 25.85], [-9.35, 3.26, 27.44], [-9.36, 5.44, 28.99], [-1.88, 1.08, 7.26], [-3.76, 6.5, 8.81], [-3.76, 2.17, 10.36], [-1.88, 1.08, 13.47], [-3.75, -0.0, 15.02], [-3.75, 2.17, 16.58], [-1.88, 1.08, 19.66], [-3.75, -0.0, 21.21], [-3.75, 2.17, 22.77], [-1.86, 1.07, 25.82], [-3.77, 0.04, 27.34], [-3.75, 2.17, 28.93], [-3.76, 4.33, 7.26], [-5.64, 3.25, 8.81], [-5.63, 5.42, 10.36], [-3.75, 4.34, 13.47], [-5.63, 3.25, 15.02], [-5.63, 5.42, 16.58], [-3.75, 4.34, 19.66], [-5.63, 3.25, 21.21], [-5.63, 5.42, 22.77], [-3.75, 4.36, 25.82], [-5.6, 3.24, 27.34], [-5.61, 5.42, 28.96], [-16.9, 1.08, 7.26], [-0.0, 6.5, 8.81], [-0.0, 2.17, 10.36], [-16.9, 1.08, 13.47], [0.0, 0.0, 15.02], [-0.0, 2.17, 16.58], [-16.9, 1.08, 19.66], [0.0, 0.0, 21.21], [-0.0, 2.17, 22.77], [-16.9, 1.09, 25.8], [-18.73, 6.47, 27.34], [-18.77, 2.17, 28.96], [-0.0, 4.33, 7.26], [-1.88, 3.25, 8.81], [-1.88, 5.42, 10.36], [-0.0, 4.34, 13.47], [-1.88, 3.25, 15.02], [-1.88, 5.42, 16.58], [-0.0, 4.34, 19.66], [-1.88, 3.25, 21.21], [-1.88, 5.42, 22.77], [-0.0, 4.32, 25.82], [-1.91, 3.23, 27.34], [-1.88, 5.42, 28.92], [-9.09, 2.26, 43.14], [-14.01, 5.51, 42.75], [-10.88, 4.07, 42.72], [-10.88, 0.45, 42.72], [-12.82, 2.26, 42.36], [-10.31, 5.5, 40.56], [-9.17, 2.26, 39.95], [-12.29, 0.68, 40.11], [-12.29, 3.82, 40.11], [-8.02, 5.5, 39.44], [-11.9, 2.25, 38.01], [-10.79, 5.5, 37.38], [-13.93, 3.86, 37.38], [-13.92, 0.64, 37.38], [-9.7, 2.25, 36.75], [-13.58, 5.51, 35.31], [-12.39, 2.26, 34.75], [-9.26, 0.68, 34.68], [-9.26, 3.82, 34.69], [-11.27, 5.49, 34.3], [-8.7, 2.27, 32.5], [-7.46, 5.52, 31.59], [-10.53, 4.16, 32.18], [-10.52, 0.35, 32.2], [-12.13, 2.25, 31.55], [-15.35, 2.26, 43.14], [-1.49, 5.51, 42.75], [-17.14, 4.07, 42.72], [-17.14, 0.45, 42.72], [-0.3, 2.26, 42.36], [-16.56, 5.5, 40.56], [-15.43, 2.26, 39.95], [-18.55, 0.68, 40.11], [-18.55, 3.82, 40.11], [-14.27, 5.5, 39.44], [-18.16, 2.25, 38.01], [-17.05, 5.5, 37.38], [-1.41, 3.86, 37.38], [-1.41, 0.64, 37.38], [-15.95, 2.25, 36.75], [-1.04, 5.5, 35.31], [-18.67, 2.25, 34.76], [-15.52, 0.74, 34.63], [-15.51, 3.77, 34.63], [-17.49, 5.49, 34.24], [-14.95, 2.27, 32.3], [-13.76, 5.52, 31.95], [-16.86, 4.11, 32.08], [-16.86, 0.42, 32.12], [-18.65, 2.26, 31.56], [-2.83, 2.26, 43.14], [-7.75, 5.51, 42.75], [-4.62, 4.07, 42.72], [-4.62, 0.45, 42.72], [-6.56, 2.26, 42.36], [-4.05, 5.5, 40.56], [-2.91, 2.26, 39.95], [-6.03, 0.68, 40.11], [-6.03, 3.82, 40.11], [-1.76, 5.5, 39.44], [-5.64, 2.25, 38.01], [-4.54, 5.5, 37.38], [-7.67, 3.86, 37.38], [-7.66, 0.64, 37.38], [-3.44, 2.25, 36.75], [-7.29, 5.5, 35.29], [-6.15, 2.25, 34.79], [-3.02, 0.71, 34.63], [-3.02, 3.8, 34.64], [-5.01, 5.5, 34.19], [-2.48, 2.26, 32.39], [-1.25, 5.51, 31.94], [-4.36, 4.1, 32.04], [-4.36, 0.42, 32.05], [-6.19, 2.26, 31.59]], "relaxed_positions_A": [[-13.14, 1.08, 7.26], [-15.02, 6.5, 8.81], [-15.02, 2.17, 10.36], [-13.14, 1.08, 13.47], [-15.02, 0.0, 15.02], [-15.02, 2.17, 16.58], [-13.14, 1.08, 19.66], [-15.02, 0.0, 21.21], [-15.02, 2.17, 22.77], [-13.12, 1.06, 25.83], [-15.04, 0.01, 27.35], [-15.03, 2.16, 28.93], [-15.02, 4.33, 7.26], [-16.9, 3.25, 8.81], [-16.9, 5.42, 10.36], [-15.02, 4.34, 13.47], [-16.9, 3.25, 15.02], [-16.9, 5.42, 16.58], [-15.02, 4.34, 19.66], [-16.9, 3.25, 21.21], [-16.9, 5.42, 22.77], [-15.0, 4.34, 25.8], [-16.87, 3.27, 27.35], [-16.9, 5.41, 28.94], [-9.39, 1.08, 7.26], [-11.27, 6.5, 8.81], [-11.27, 2.17, 10.36], [-9.39, 1.08, 13.47], [-11.26, 0.0, 15.02], [-11.26, 2.17, 16.58], [-9.39, 1.08, 19.66], [-11.26, 0.0, 21.21], [-11.26, 2.17, 22.77], [-9.38, 1.1, 25.89], [-11.24, -0.0, 27.39], [-11.31, 2.16, 29.01], [-11.27, 4.33, 7.26], [-13.15, 3.25, 8.81], [-13.14, 5.42, 10.36], [-11.26, 4.34, 13.47], [-13.14, 3.25, 15.02], [-13.14, 5.42, 16.58], [-11.26, 4.34, 19.66], [-13.14, 3.25, 21.21], [-13.14, 5.42, 22.77], [-11.23, 4.33, 25.88], [-13.16, 3.23, 27.35], [-13.14, 5.41, 28.96], [-5.63, 1.08, 7.26], [-7.51, 6.5, 8.81], [-7.51, 2.17, 10.36], [-5.63, 1.08, 13.47], [-7.51, 0.0, 15.02], [-7.51, 2.17, 16.58], [-5.63, 1.08, 19.66], [-7.51, 0.0, 21.21], [-7.51, 2.17, 22.77], [-5.65, 1.08, 25.82], [-7.49, 6.49, 27.39], [-7.44, 2.16, 29.03], [-7.51, 4.33, 7.26], [-9.39, 3.25, 8.81], [-9.39, 5.42, 10.36], [-7.51, 4.34, 13.47], [-9.39, 3.25, 15.02], [-9.39, 5.42, 16.58], [-7.51, 4.34, 19.66], [-9.39, 3.25, 21.21], [-9.39, 5.42, 22.77], [-7.53, 4.32, 25.85], [-9.37, 3.26, 27.45], [-9.37, 5.43, 29.01], [-1.88, 1.08, 7.26], [-3.76, 6.5, 8.81], [-3.76, 2.17, 10.36], [-1.88, 1.08, 13.47], [-3.75, 0.0, 15.02], [-3.75, 2.17, 16.58], [-1.88, 1.08, 19.66], [-3.75, 0.0, 21.21], [-3.75, 2.17, 22.77], [-1.87, 1.07, 25.82], [-3.76, 0.03, 27.35], [-3.74, 2.17, 28.94], [-3.76, 4.33, 7.26], [-5.64, 3.25, 8.81], [-5.63, 5.42, 10.36], [-3.75, 4.34, 13.47], [-5.63, 3.25, 15.02], [-5.63, 5.42, 16.58], [-3.75, 4.34, 19.66], [-5.63, 3.25, 21.21], [-5.63, 5.42, 22.77], [-3.75, 4.35, 25.81], [-5.61, 3.25, 27.35], [-5.61, 5.41, 28.97], [-16.9, 1.08, 7.26], [-0.0, 6.5, 8.81], [-0.0, 2.17, 10.36], [-16.9, 1.08, 13.47], [0.0, 0.0, 15.02], [0.0, 2.17, 16.58], [-16.9, 1.08, 19.66], [0.0, 0.0, 21.21], [0.0, 2.17, 22.77], [-16.9, 1.09, 25.81], [-18.75, 6.47, 27.34], [-18.77, 2.16, 28.95], [-0.0, 4.33, 7.26], [-1.88, 3.25, 8.81], [-1.88, 5.42, 10.36], [0.0, 4.34, 13.47], [-1.88, 3.25, 15.02], [-1.88, 5.42, 16.58], [0.0, 4.34, 19.66], [-1.88, 3.25, 21.21], [-1.88, 5.42, 22.77], [-0.01, 4.32, 25.81], [-1.9, 3.24, 27.35], [-1.88, 5.41, 28.94], [-9.09, 2.26, 43.18], [-14.01, 5.51, 42.79], [-10.88, 4.07, 42.76], [-10.88, 0.44, 42.75], [-12.81, 2.26, 42.39], [-10.3, 5.5, 40.59], [-9.17, 2.25, 39.98], [-12.29, 0.68, 40.15], [-12.29, 3.82, 40.15], [-8.01, 5.5, 39.47], [-11.9, 2.25, 38.04], [-10.79, 5.5, 37.41], [-13.93, 3.86, 37.42], [-13.92, 0.64, 37.41], [-9.69, 2.25, 36.78], [-13.57, 5.51, 35.33], [-12.39, 2.25, 34.79], [-9.25, 0.68, 34.69], [-9.25, 3.82, 34.69], [-11.27, 5.5, 34.29], [-8.7, 2.26, 32.49], [-7.48, 5.53, 31.64], [-10.55, 4.14, 32.17], [-10.54, 0.38, 32.19], [-12.24, 2.26, 31.56], [-15.35, 2.26, 43.18], [-1.49, 5.51, 42.79], [-17.13, 4.07, 42.76], [-17.13, 0.44, 42.75], [-0.3, 2.26, 42.39], [-16.56, 5.5, 40.59], [-15.43, 2.25, 39.98], [-18.55, 0.68, 40.15], [-18.55, 3.82, 40.15], [-14.27, 5.5, 39.47], [-18.16, 2.25, 38.04], [-17.05, 5.5, 37.41], [-1.41, 3.86, 37.42], [-1.4, 0.64, 37.41], [-15.95, 2.25, 36.78], [-1.03, 5.5, 35.33], [-18.67, 2.25, 34.79], [-15.5, 0.73, 34.63], [-15.5, 3.78, 34.63], [-17.49, 5.5, 34.24], [-14.93, 2.27, 32.27], [-13.76, 5.52, 31.97], [-16.85, 4.1, 32.08], [-16.85, 0.43, 32.11], [-18.66, 2.25, 31.56], [-2.83, 2.26, 43.18], [-7.75, 5.51, 42.79], [-4.62, 4.07, 42.76], [-4.62, 0.44, 42.75], [-6.56, 2.26, 42.39], [-4.05, 5.5, 40.59], [-2.91, 2.25, 39.98], [-6.03, 0.68, 40.15], [-6.03, 3.82, 40.15], [-1.76, 5.5, 39.47], [-5.64, 2.25, 38.04], [-4.53, 5.5, 37.41], [-7.67, 3.86, 37.42], [-7.66, 0.64, 37.41], [-3.44, 2.25, 36.78], [-7.29, 5.5, 35.29], [-6.14, 2.26, 34.8], [-3.01, 0.7, 34.64], [-3.01, 3.81, 34.64], [-5.01, 5.5, 34.19], [-2.47, 2.25, 32.39], [-1.27, 5.51, 31.96], [-4.35, 4.09, 32.02], [-4.36, 0.42, 32.02], [-6.21, 2.25, 31.57]], "largest_force_eV_per_A": 0.032}, "notes_on_the_results": {"warnings": ["The Fermi level has reached r²SCAN's own conduction band, whose carriers hold it back, so the barriers are less sure. The edges are read just behind the relaxed atoms."]}, "run_times": ["structure search with the learned potential PET-MAD and D3 (195 atoms): 147 s on 16 vCPUs (AMD EPYC).", "r²SCAN+rVV10 potentials and edges of a bulk crystal in our DFT code (3 atoms): 3 s on 16 vCPUs (AMD EPYC).", "HSE06 band edges of a bulk crystal in our DFT code (3 atoms): 6 s on 16 vCPUs (AMD EPYC).", "r²SCAN+rVV10 relaxation of a slab in our DFT code (195 atoms): 1,089 s on 60 vCPUs (Intel Xeon).", "r²SCAN+rVV10 single point of a slab in our DFT code (195 atoms): 471 s on 60 vCPUs (AMD EPYC).", "r²SCAN+rVV10 relaxation of a slab in our DFT code, 2 runs (75 to 120 atoms): 110 to 217 s each on 16 vCPUs (AMD EPYC).", "r²SCAN+rVV10 single point of a slab in our DFT code, 2 runs (75 to 120 atoms): 78 to 239 s each on 16 vCPUs (AMD EPYC)."]}